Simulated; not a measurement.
{"material": "Pm-3m CsAu(110) on F-43m NdPdBi(110)", "family": "junctions of semiconductors and insulators", "design": {"substrate": "NdPdBi", "film": "CsAu", "fit": 1}, "method": "One abrupt interface between two stoichiometric slabs in vacuum, at 0 K, with the film strained to the substrate. Indices are on the axes of each space group's standard setting. Each crystal was relaxed beforehand in r²SCAN+rVV10 in VASP. The learned potential PET-MAD ranked its faces and endings, and with D3 chose the arrangement, and but for magnetic metals and some other magnets set the film's thinning and inner displacements and each slab's far face, which DFT holds as they are. r²SCAN+rVV10 in our DFT code (PAW, 480 eV, dipole correction) relaxed up to 6 Å on each side of the interface, and the same atoms of each slab alone, for up to three pairs of endings. The values are those of the pair with the highest work of separation less the cost of its two cuts, which is the potential's less what the bare slabs gain in DFT. Band edges are those of the unstrained bulk crystals in HSE06, plus any spin–orbit shift from r²SCAN in VASP, lined up by the atoms' potentials in each slab's middle, and followed to the interface along any field there.", "check_against_measurements": {"summary": "The valence offsets were compared with published measurements on 103 pairs, whatever face was measured, and the conduction offsets on 40, many of them derived from measured gaps. They were 0.91 and 0.93 eV off (root mean square). Half of the valence offsets were within 0.38 eV, but 19 missed by over 1 eV, and the worst by 3.9 eV. Sorted afterwards, those with a face that is said to be made neutral by a partly filled plane, or with a warning of a field, did no better than predicting no change, and those with a gap of over 6 eV were about 1.2 eV off. The work and the dipole are unchecked. About a fifth of the library was added after this comparison: most of its magnets, ordered alloys and semimetals, every crystal of over 24 atoms, and those with Pr, Nd or a noble gas.", "properties": {"valence offset": {"bar": "missed, with a mean error in a change of 0.92 eV, against a bar of 0.35 and 1.76 for predicting no change", "least_change_taken_as_resolved": "0.95 eV"}, "conduction offset": {"bar": "missed, with a mean error in a change of 0.70 eV, against a bar of 0.35 and 1.42 for predicting no change", "least_change_taken_as_resolved": "0.95 eV"}}}, "warnings": ["Spin–orbit coupling may close or invert NdPdBi's gap, which these edges don't allow for, so they may be out by a few tenths of an eV.", "The 4f electrons of Nd are held in the core, as for a trivalent atom, by pslibrary's PAW files with an added f projector that was set by agreement with VASP.", "In real NdPdBi, 4f levels can lie inside this gap, which may then be narrower, and neither code has them.", "Nothing tests how far the two crystals would react in time, or whether this interface could be grown. Other faces, endings or oxygen contents can give very different values."], "caution": "Some of these results are doubtful; see the notes after them.", "substrate": {"formula": "NdPdBi", "space_group": "F-43m", "lattice_lengths_A": [6.797, 6.797, 6.797], "face": "(110)", "cells_in_the_ending": 1, "outer_planes_before_relaxing": "NdPdBi, NdPdBi at 2.4 Å", "on_the_relaxed_bare_face": "each element's outermost atom lies at a depth of 0.0 Å for Bi, 0.2 Å for Nd and 0.3 Å for Pd", "hse06_gap_eV": 0.21, "r2scan_rvv10_gap_without_spin_orbit_coupling_eV": 0.22, "spin_orbit_coupling_included": true, "bare_ionisation_energy_eV": 3.48, "bare_electron_affinity_eV": 3.27}, "film": {"formula": "CsAu", "space_group": "Pm-3m", "lattice_lengths_A": [4.21, 4.21, 4.21], "face": "(110)", "cells_in_the_ending": 1, "outer_planes_before_relaxing": "CsAu, CsAu at 3.0 Å", "on_the_relaxed_bare_face": "each element's outermost atom lies at a depth of 0.0 Å for Cs and 0.2 Å for Au", "note": "The lattice lengths are the unstrained crystal's, and the bare levels the strained film's.", "hse06_gap_eV": 1.07, "r2scan_rvv10_gap_without_spin_orbit_coupling_eV": 1.21, "spin_orbit_coupling_included": true, "bare_ionisation_energy_eV": 3.43, "bare_electron_affinity_eV": 2.36}, "fit": "4 cells of CsAu(110) on 3 of NdPdBi(110), with [001] along [1-1-2], in 98.0 Å² and 154 atoms; the film is strained by −1.1% and −1.1% in the plane and +0.8% along its normal", "values": {"valence_offset_eV": -1.59, "conduction_offset_eV": -0.74, "work_of_separation_J_per_m2": 0.9, "shortest_distance_across_A": 2.7, "interface_dipole_eV": -1.65, "alignment": "a broken gap (type III), with the lower conduction edge in CsAu and the higher valence edge in NdPdBi"}, "standard_errors": {"valence_offset_eV": 0.2, "conduction_offset_eV": 0.2, "interface_dipole_eV": 0.2}, "definitions": {"valence_offset_eV": "The film's valence edge less the substrate's.", "conduction_offset_eV": "The film's conduction edge less the substrate's.", "work_of_separation_J_per_m2": "The energy to part the interface into two relaxed slabs, with the film still strained.", "shortest_distance_across_A": "The shortest distance between an atom of the substrate and one of the film.", "interface_dipole_eV": "How far joining raises the film's levels against the substrate's, from where a common vacuum level puts them.", "standard_errors": "Rough allowances for tied endings, a field in a slab, charge in r²SCAN's bands or a semimetal's gap on the k-mesh. They aren't statistical, and leave out the method's own error."}, "search": ["the learned potential PET-MAD, with D3's dispersion, relaxed 32 placings, and has a work of separation of 0.88 J/m² for this one", "NdPdBi ends, before relaxing and in one cell of its face, in NdPdBi, NdPdBi at 2.4 Å", "CsAu ends, before relaxing and in one cell of its face, in CsAu, CsAu at 3.0 Å", "the potential has no spin, and was given La in place of Nd"], "other_endings": [], "bonding": "shortest distance across 2.70 Å (Au–Pd, the film's atom first); contacts within 1.17 times their covalent radii and 0.7 Å of both atoms' shortest: Au–Pd 2.0 per nm² at 2.70–2.97 Å, Au–Nd 6.1 per nm² at 3.02–3.37 Å, Cs–Pd 1.0 per nm² at 3.41 Å, Cs–Bi 4.1 per nm² at 3.64–3.83 Å", "structure": {"cell_A": [[4.806, 6.797, 0.0], [-9.612, 6.797, 0.0], [0.0, 0.0, 60.48]], "symbols": "Nd Pd Bi Nd Pd Bi Nd Pd Bi Nd Pd Bi Nd Pd Bi Nd Pd Bi Nd Pd Bi Nd Pd Bi Nd Pd Bi Nd Pd Bi Nd Pd Bi Nd Pd Bi Nd Pd Bi Nd Pd Bi Nd Pd Bi Nd Pd Bi Nd Pd Bi Nd Pd Bi Nd Pd Bi Nd Pd Bi Nd Pd Bi Nd Pd Bi Nd Pd Bi Nd Pd Bi Nd Pd Bi Nd Pd Bi Nd Pd Bi Nd Pd Bi Nd Pd Bi Nd Pd Bi Cs Au Cs Au Cs Au Cs Au Cs Au Cs Au Cs Au Cs Au Cs Au Cs Au Cs Au Cs Au Cs Au Cs Au Cs Au Cs Au Cs Au Cs Au Cs Au Cs Au Cs Au Cs Au Cs Au Cs Au Cs Au Cs Au Cs Au Cs Au Cs Au Cs Au Cs Au Cs Au", "substrate_atoms": 90, "positions_from_the_learned_potential_A": [[-2.4, 10.21, 7.26], [-4.8, 5.11, 7.46], [-2.4, 6.82, 7.18], [-4.81, 6.79, 9.64], [-2.4, 8.51, 9.67], [-0.0, 10.16, 9.7], [-2.4, 10.19, 12.12], [-4.81, 11.89, 12.12], [-2.4, 6.8, 12.12], [-4.81, 6.8, 14.53], [-2.4, 8.5, 14.53], [-4.81, 10.19, 14.53], [-2.4, 10.19, 16.93], [-4.81, 11.89, 16.93], [-2.4, 6.8, 16.93], [-4.81, 6.8, 19.33], [-2.4, 8.5, 19.33], [-4.81, 10.19, 19.33], [-2.4, 10.19, 21.73], [-4.81, 11.89, 21.73], [-2.4, 6.8, 21.73], [-4.81, 6.8, 24.14], [-2.4, 8.5, 24.14], [-4.81, 10.19, 24.14], [-2.4, 10.17, 26.58], [-4.81, 11.9, 26.58], [-2.4, 6.74, 26.58], [-4.91, 6.77, 29.1], [-2.39, 8.44, 28.78], [-4.75, 10.15, 29.0], [2.4, 3.41, 7.26], [-4.8, 11.91, 7.46], [-7.21, 6.82, 7.18], [-4.81, 13.58, 9.64], [-7.21, 8.51, 9.67], [-4.81, 10.16, 9.7], [2.4, 3.4, 12.12], [0.0, 5.1, 12.12], [-7.21, 6.8, 12.12], [0.0, 0.0, 14.53], [-7.21, 8.5, 14.53], [-0.0, 3.4, 14.53], [2.4, 3.4, 16.93], [0.0, 5.1, 16.93], [-7.21, 6.8, 16.93], [0.0, 0.0, 19.33], [-7.21, 8.5, 19.33], [-0.0, 3.4, 19.33], [2.4, 3.4, 21.73], [0.0, 5.1, 21.73], [-7.21, 6.8, 21.73], [0.0, 0.0, 24.14], [-7.21, 8.5, 24.14], [-0.0, 3.4, 24.14], [-7.2, 10.17, 26.62], [0.03, 5.11, 26.58], [-7.23, 6.77, 26.57], [-4.82, 13.52, 29.06], [-7.25, 8.51, 28.87], [0.01, 3.44, 29.04], [-2.4, 3.41, 7.26], [0.0, 5.11, 7.46], [2.4, 6.82, 7.18], [-0.0, 6.79, 9.64], [-2.4, 1.71, 9.67], [-0.0, 3.36, 9.7], [-2.4, 3.4, 12.12], [-4.81, 5.1, 12.12], [2.4, 6.8, 12.12], [-0.0, 6.8, 14.53], [2.4, 8.5, 14.53], [-4.81, 3.4, 14.53], [-2.4, 3.4, 16.93], [-4.81, 5.1, 16.93], [2.4, 6.8, 16.93], [-0.0, 6.8, 19.33], [2.4, 8.5, 19.33], [-4.81, 3.4, 19.33], [-2.4, 3.4, 21.73], [-4.81, 5.1, 21.73], [2.4, 6.8, 21.73], [-0.0, 6.8, 24.14], [-2.4, 1.7, 24.14], [-4.81, 3.4, 24.14], [-2.4, 3.41, 26.58], [-4.82, 5.12, 26.55], [2.41, 6.79, 26.58], [0.09, 6.75, 29.1], [-2.34, 1.79, 28.83], [-0.03, 10.19, 28.96], [-1.44, 3.25, 53.3], [-2.65, 6.66, 53.09], [-3.84, 4.95, 50.21], [-0.24, 4.95, 50.3], [-1.44, 3.25, 47.27], [-2.64, 6.65, 47.27], [-3.84, 4.95, 44.27], [-0.24, 4.95, 44.27], [-1.44, 3.25, 41.27], [-2.64, 6.65, 41.27], [-3.84, 4.95, 38.27], [-0.24, 4.95, 38.27], [-1.43, 3.29, 35.48], [-2.65, 6.63, 35.19], [-3.09, 4.47, 32.12], [0.15, 5.69, 31.97], [-6.25, 6.65, 53.3], [2.16, 3.26, 53.09], [0.96, 1.55, 50.21], [-5.04, 8.35, 50.3], [-6.25, 6.65, 47.27], [2.16, 3.25, 47.27], [0.96, 1.55, 44.27], [-5.05, 8.35, 44.27], [-6.25, 6.65, 41.27], [2.16, 3.25, 41.27], [0.96, 1.55, 38.27], [-5.05, 8.35, 38.27], [-6.28, 6.59, 35.16], [2.17, 3.25, 35.39], [0.64, 1.93, 32.46], [-5.08, 7.58, 32.04], [0.96, 6.65, 53.3], [-0.24, 10.05, 53.09], [-1.44, 8.35, 50.21], [2.17, 8.35, 50.3], [0.96, 6.65, 47.27], [-0.24, 10.05, 47.27], [-1.44, 8.35, 44.27], [2.16, 8.35, 44.27], [0.96, 6.65, 41.27], [-0.24, 10.05, 41.27], [-1.44, 8.35, 38.27], [2.16, 8.35, 38.27], [0.97, 6.7, 35.2], [-0.19, 10.09, 35.17], [-1.8, 8.91, 32.16], [2.28, 7.4, 31.28], [-3.84, 10.05, 53.3], [4.56, 6.66, 53.09], [3.36, 4.95, 50.21], [-2.64, 11.75, 50.3], [-3.84, 10.05, 47.27], [4.57, 6.65, 47.27], [3.36, 4.95, 44.27], [-2.64, 11.75, 44.27], [-3.84, 10.05, 41.27], [4.57, 6.65, 41.27], [3.36, 4.95, 38.27], [-2.64, 11.75, 38.27], [-3.84, 9.97, 35.38], [4.53, 6.59, 35.19], [-6.09, 11.18, 32.28], [-7.34, 6.12, 31.0]], "relaxed_positions_A": [[-2.4, 10.21, 7.26], [-4.8, 5.11, 7.46], [-2.4, 6.82, 7.18], [-4.81, 6.79, 9.64], [-2.4, 8.51, 9.67], [-0.0, 10.16, 9.7], [-2.4, 10.19, 12.12], [-4.81, 11.89, 12.12], [-2.4, 6.8, 12.12], [-4.81, 6.8, 14.53], [-2.4, 8.5, 14.53], [-4.81, 10.19, 14.53], [-2.4, 10.19, 16.93], [-4.81, 11.89, 16.93], [-2.4, 6.8, 16.93], [-4.81, 6.8, 19.33], [-2.4, 8.5, 19.33], [-4.81, 10.19, 19.33], [-2.4, 10.19, 21.73], [-4.81, 11.89, 21.73], [-2.4, 6.8, 21.73], [-4.81, 6.8, 24.14], [-2.4, 8.5, 24.14], [-4.81, 10.19, 24.14], [-2.41, 10.19, 26.53], [-4.82, 11.92, 26.53], [-2.39, 6.76, 26.56], [-4.86, 6.84, 28.92], [-2.39, 8.5, 28.76], [-4.78, 10.18, 28.98], [2.4, 3.41, 7.26], [-4.8, 11.91, 7.46], [-7.21, 6.82, 7.18], [-4.81, 13.58, 9.64], [-7.21, 8.51, 9.67], [-4.81, 10.16, 9.7], [2.4, 3.4, 12.12], [0.0, 5.1, 12.12], [-7.21, 6.8, 12.12], [0.0, 0.0, 14.53], [-7.21, 8.5, 14.53], [0.0, 3.4, 14.53], [2.4, 3.4, 16.93], [0.0, 5.1, 16.93], [-7.21, 6.8, 16.93], [0.0, 0.0, 19.33], [-7.21, 8.5, 19.33], [0.0, 3.4, 19.33], [2.4, 3.4, 21.73], [0.0, 5.1, 21.73], [-7.21, 6.8, 21.73], [0.0, 0.0, 24.14], [-7.21, 8.5, 24.14], [0.0, 3.4, 24.14], [-7.21, 10.17, 26.58], [0.02, 5.12, 26.55], [-7.22, 6.79, 26.54], [-4.86, 13.59, 28.9], [-7.25, 8.5, 28.85], [-0.0, 3.45, 29.01], [-2.4, 3.41, 7.26], [0.0, 5.11, 7.46], [2.4, 6.82, 7.18], [-0.0, 6.79, 9.64], [-2.4, 1.71, 9.67], [-0.0, 3.36, 9.7], [-2.4, 3.4, 12.12], [-4.81, 5.1, 12.12], [2.4, 6.8, 12.12], [0.0, 6.8, 14.53], [2.4, 8.5, 14.53], [-4.81, 3.4, 14.53], [-2.4, 3.4, 16.93], [-4.81, 5.1, 16.93], [2.4, 6.8, 16.93], [0.0, 6.8, 19.33], [2.4, 8.5, 19.33], [-4.81, 3.4, 19.33], [-2.4, 3.4, 21.73], [-4.81, 5.1, 21.73], [2.4, 6.8, 21.73], [0.0, 6.8, 24.14], [-2.4, 1.7, 24.14], [-4.81, 3.4, 24.14], [-2.4, 3.41, 26.54], [-4.82, 5.13, 26.52], [2.39, 6.8, 26.53], [0.08, 6.81, 28.95], [-2.4, 1.79, 28.81], [-0.05, 10.25, 28.95], [-1.42, 3.19, 53.23], [-2.63, 6.59, 53.02], [-3.83, 4.89, 50.14], [-0.22, 4.89, 50.24], [-1.42, 3.19, 47.2], [-2.62, 6.59, 47.2], [-3.83, 4.89, 44.2], [-0.22, 4.89, 44.2], [-1.42, 3.19, 41.2], [-2.62, 6.59, 41.2], [-3.83, 4.89, 38.2], [-0.22, 4.89, 38.2], [-1.41, 3.25, 35.38], [-2.64, 6.58, 35.15], [-3.06, 4.41, 32.03], [0.15, 5.66, 31.78], [-6.23, 6.59, 53.23], [2.18, 3.2, 53.02], [0.98, 1.49, 50.14], [-5.02, 8.29, 50.24], [-6.23, 6.59, 47.2], [2.18, 3.19, 47.2], [0.98, 1.49, 44.2], [-5.03, 8.29, 44.2], [-6.23, 6.59, 41.2], [2.18, 3.19, 41.2], [0.98, 1.49, 38.2], [-5.03, 8.29, 38.2], [-6.25, 6.56, 35.06], [2.17, 3.22, 35.33], [0.67, 1.91, 32.35], [-5.09, 7.52, 31.92], [0.98, 6.59, 53.23], [-0.23, 9.99, 53.02], [-1.42, 8.29, 50.14], [2.19, 8.29, 50.24], [0.98, 6.59, 47.2], [-0.22, 9.99, 47.2], [-1.42, 8.29, 44.2], [2.18, 8.29, 44.2], [0.98, 6.59, 41.2], [-0.22, 9.99, 41.2], [-1.42, 8.29, 38.2], [2.18, 8.29, 38.2], [0.97, 6.67, 35.09], [-0.2, 10.06, 35.18], [-1.8, 8.92, 32.08], [2.34, 7.32, 31.2], [-3.83, 9.99, 53.23], [4.58, 6.59, 53.02], [3.38, 4.89, 50.14], [-2.62, 11.69, 50.24], [-3.83, 9.99, 47.2], [4.58, 6.59, 47.2], [3.38, 4.89, 44.2], [-2.62, 11.69, 44.2], [-3.83, 9.99, 41.2], [4.58, 6.59, 41.2], [3.38, 4.89, 38.2], [-2.62, 11.69, 38.2], [-3.84, 9.88, 35.36], [4.57, 6.54, 35.18], [-6.03, 11.17, 32.26], [-7.31, 6.18, 30.7]], "largest_force_eV_per_A": 0.066}, "notes_on_the_results": {"warnings": ["In r²SCAN's narrower gaps the two crystals' bands overlap, so charge that passes between them may make the offsets too small.", "The joined cell has rearranged, moving an atom of Au in CsAu by 2.0 Å, and another search could end elsewhere."]}, "run_times": ["structure search with the learned potential PET-MAD and D3 (154 atoms): 138 s on 16 vCPUs (AMD EPYC).", "r²SCAN+rVV10 potentials and edges of a bulk crystal in our DFT code, 2 runs (2 to 3 atoms): 4 s each on 16 vCPUs (AMD EPYC).", "HSE06 band edges of a bulk crystal in our DFT code (3 atoms): 20 s on 16 vCPUs (AMD EPYC).", "HSE06 band edges of a bulk crystal in our DFT code (2 atoms): 5 s on 16 vCPUs (AMD EPYC).", "r²SCAN+rVV10 relaxation of a slab in our DFT code, 3 runs (64 to 154 atoms): 43 to 1,164 s each on 16 vCPUs (AMD EPYC, Intel Xeon).", "r²SCAN+rVV10 single point of a slab in our DFT code, 3 runs (64 to 154 atoms): 76 to 457 s each on 16 vCPUs (Intel Xeon)."]}